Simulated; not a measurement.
{"formula": "Tl4UO2(PO4)2", "space_group": "P4_2/nmc", "property": "Bader charges", "method": {"name": "r²SCAN, with Bader's analysis of the density", "program": "our DFT code", "known_error": "In our tests on over 100 crystals, our DFT code's and VASP's mean charges of an element differed by 0.01 e in the median, and by about 0.3 e at most, in perchlorates, where our DFT code's match a calculation with all the electrons."}, "notes": ["Sites are numbered by element in the order of the structure's list, and are given only where an element's atoms differ by 0.05 e or more.", "A Bader charge is not an oxidation state: in a salt it's usually smaller, and in an alloy it also counts how the atoms share the space.", "Our own script averages the atoms' charges, and gives any maximum of the density on a bond between two like atoms of a non-metal or metalloid to those atoms.", "The values leave out spin–orbit coupling.", "The remaining notes are on the crystal's structure and ground state.", "Where empty 5f levels set the gap, that in r²SCAN can be far narrower than a hybrid functional's, and we haven't tested it against measurement.", "With spin–orbit coupling a gap in r²SCAN is usually too narrow, so it needn't be nearer the real one than the gap without."], "caution": "The crystal's structure or ground state is in some doubt; see the notes after the results.", "values": {"mean_charges_e": {"Tl": 0.82, "U": 3.09, "P": 3.84, "O": -1.41}, "charges_of_unlike_sites_e": {"O1": -1.0, "O2": -1.54, "O3": -1.48}, "mean_basin_volumes_Å3": {"Tl": 29.0, "U": 14.8, "P": 2.9, "O": 16.1}}, "structure": {"origin_choice": 2, "cell": {"a": 6.939, "c": 12.388}, "sites": [["Tl", "8g", 0.25, 0.0008, 0.5772], ["U", "2a", 0.75, 0.25, 0.75], ["P", "4d", 0.25, 0.25, 0.3335], ["O", "4c", 0.75, 0.25, 0.6021], ["O", "8g", 0.25, 0.068, 0.9027], ["O", "8g", 0.25, 0.0736, 0.2543]], "relaxed_in": "r²SCAN", "starting_structure": "a guess, made by putting other elements into another crystal's structure, and relaxing or resizing it with learned potentials"}, "ground_state": {"method": "r²SCAN", "program": "our DFT code", "energy_above_hull_meV_per_atom": 0, "magnetic_order": "none"}, "notes_on_the_results": {"notes": ["The remaining notes are on the crystal's structure and ground state.", "The ground state's band edges weren't searched for again with spin–orbit coupling, so its gap with that may be too wide."]}, "run_times": {"this_property": ["Our DFT code, r²SCAN single point with Bader charges (34 atoms, 64 k-points): 26 s on 16 vCPUs (Intel Xeon)."]}}